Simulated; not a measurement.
{"formula": "Ag14ZnSi", "space_group": "Amm2", "property": "Bader charges", "method": {"name": "r²SCAN, with Bader's analysis of the density", "program": "our DFT code", "known_error": "In our tests on over 100 crystals, our DFT code's and VASP's mean charges of an element differed by 0.01 e in the median, and by about 0.3 e at most, in perchlorates, where our DFT code's match a calculation with all the electrons."}, "notes": ["A Bader charge is not an oxidation state: in a salt it's usually smaller, and in an alloy it also counts how the atoms share the space.", "Our own script averages the atoms' charges, and gives any maximum of the density on a bond between two like atoms of a non-metal or metalloid to those atoms.", "Electrons between the atoms, as in an electride, count as an atom's unless the density has a maximum there."], "structure": {"cell": {"a": 9.372, "b": 5.799, "c": 9.975}, "sites": [["Ag", "2a", 0, 0, 0.0003], ["Ag", "2a", 0, 0, 0.5], ["Ag", "4c", 0.2502, 0, 0.1697], ["Ag", "4c", 0.2493, 0, 0.6702], ["Ag", "4d", 0, 0.2503, 0.7523], ["Ag", "4e", 0.5, 0.25, 0.0923], ["Ag", "8f", 0.2587, 0.2497, 0.9177], ["Zn", "2b", 0.5, 0, 0.8371], ["Si", "2b", 0.5, 0, 0.3393]], "relaxed_in": "r²SCAN", "starting_structure": "a guess, made by putting other elements into a known structure and scaling its cell"}, "values": {"mean_charges_e": {"Ag": -0.02, "Zn": 0.33, "Si": -0.03}, "mean_basin_volumes_Å3": {"Ag": 17.2, "Zn": 13.7, "Si": 17.2}}, "ground_state": {"method": "r²SCAN", "program": "our DFT code", "energy_above_hull_meV_per_atom": 62, "magnetic_order": "none"}, "run_times": {"this_property": ["Our DFT code, r²SCAN single point with Bader charges (16 atoms, 864 k-points): 87 s on 16 vCPUs (Intel Xeon)."]}}